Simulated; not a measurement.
{"series": "Pt clusters on bare WC(0001), ending in W", "what_changes": "the number of atoms", "about": "These values are gathered from the members' own records, and the series may have further members that aren't given here. A pair of members is compared in the methods that have both. The methods disagree on it if two put it in opposite orders, each by more than any stated margin, and it's otherwise too close to tell if one is within that margin. Signs are counted likewise. A percentage is null where the mean size is within the margin. Agreement between methods doesn't show that they're right.", "quantities": [{"quantity": "heaped less flat, for the whole cluster (positive if flat is lower), in eV", "methods_and_checks": ["Slab DFT in our DFT code, on the lowest flat and heaped clusters that a search with learned potentials and DFT found. Each semilocal method relaxed those, and any hybrid's or VASP's values are single points. A positive binding is a gain. One that breaks or much stretches a bond of the slab counts as reacted, and is used only where no other was found, or where most clusters react. A cluster is heaped if an atom sits on top of others, or stands over 1.2 Å above one and clearly further from the slab, so an upright one counts. Any other is called flat, and can be tilted, puckered or even three-dimensional. Either may be a saddle. This method missed our own marks against measurements. In r²SCAN+rVV10, dimers' binding on metals had a median error of 47% (0.09 eV; always guessing the measured median gives 34%), too strong in 6 of 14, with the right sign in 10 of 11 changes over 0.1 eV. Lone atoms' binding, nearly all on metals, had a median error of 26% (0.53 eV; always guessing the measured median gives 15%), too strong in 21 of 26, with the right sign in 48 of 62 changes over 0.1 eV. Whether the flat cluster of six is the lower gave the observed wetting in 50 of 59 pairs, and wrongly said 'wets' in 9 and 'does not wet' in 0, while guessing that metals alone are wetted gets 50. No nitride, silica or passivated face was among these. The search can miss a form's lowest cluster, and the slab, its mesh or a sheet's cell can be too small. A search of twice the effort from another seed, on 25 random pairs whose surface mostly stays intact, ended over 0.1 eV lower for 8 of 129 structures and as much higher for 1 (by at most 1.2 eV, or 11% of that one's binding against free atoms). It found 6 forms that the first hadn't, and missed 3. With a denser mesh (and a metal one layer thicker) or a wider sheet, the binding per atom of 12 clusters of four against free atoms moved by at most 0.09 eV (2%). Heaped less flat moved by at most 0.11 eV (10% of its mean size), but for one case whose new search missed the lowest heap, by 2.0 eV."], "members": [{"member": "2 atoms", "note": "Its own record lists doubts.", "r²SCAN+rVV10": 4.2, "RPBE": 3.37, "PBEsol": 4.05}, {"member": "3 atoms", "note": "Its own record lists doubts.", "r²SCAN+rVV10": 2.64, "RPBE": 2.17, "PBEsol": 2.55}, {"member": "4 atoms", "note": "Its own record lists doubts.", "r²SCAN+rVV10": 1.8, "RPBE": 1.48, "PBEsol": 1.64}, {"member": "5 atoms", "note": "Its own record lists doubts.", "r²SCAN+rVV10": 1.82, "RPBE": 1.49, "PBEsol": 1.64}, {"member": "6 atoms", "note": "Its own record lists doubts.", "r²SCAN+rVV10": 1.84, "RPBE": 1.44, "PBEsol": 1.82}], "agreement": {"margin": 0.05, "all methods": {"on_each_member's_sign": {"agree": 5, "disagree": 0}, "on_each_pair's_order": {"agree": 7, "disagree": 0, "too_close_to_tell": 3}}, "RPBE against r²SCAN+rVV10": {"on_each_member's_sign": {"agree": 5, "disagree": 0}, "on_each_pair's_order": {"agree": 7, "disagree": 0, "too_close_to_tell": 3}, "mean_difference": -0.47, "mean_absolute_difference_as_percent_of_the_mean_size": 19.1, "mean_absolute_difference_in_changes_between_members_as_percent_of_their_mean_size": 20.6}, "PBEsol against r²SCAN+rVV10": {"on_each_member's_sign": {"agree": 5, "disagree": 0}, "on_each_pair's_order": {"agree": 7, "disagree": 0, "too_close_to_tell": 3}, "mean_difference": -0.12, "mean_absolute_difference_as_percent_of_the_mean_size": 4.9, "mean_absolute_difference_in_changes_between_members_as_percent_of_their_mean_size": 6.9}}}, {"quantity": "binding of the last atom, against a lone adatom, in eV", "methods_and_checks": ["Slab DFT in our DFT code, on the lowest flat and heaped clusters that a search with learned potentials and DFT found. Each semilocal method relaxed those, and any hybrid's or VASP's values are single points. A positive binding is a gain. One that breaks or much stretches a bond of the slab counts as reacted, and is used only where no other was found, or where most clusters react. A cluster is heaped if an atom sits on top of others, or stands over 1.2 Å above one and clearly further from the slab, so an upright one counts. Any other is called flat, and can be tilted, puckered or even three-dimensional. Either may be a saddle. This method missed our own marks against measurements. In r²SCAN+rVV10, dimers' binding on metals had a median error of 47% (0.09 eV; always guessing the measured median gives 34%), too strong in 6 of 14, with the right sign in 10 of 11 changes over 0.1 eV. Lone atoms' binding, nearly all on metals, had a median error of 26% (0.53 eV; always guessing the measured median gives 15%), too strong in 21 of 26, with the right sign in 48 of 62 changes over 0.1 eV. Whether the flat cluster of six is the lower gave the observed wetting in 50 of 59 pairs, and wrongly said 'wets' in 9 and 'does not wet' in 0, while guessing that metals alone are wetted gets 50. No nitride, silica or passivated face was among these. The search can miss a form's lowest cluster, and the slab, its mesh or a sheet's cell can be too small. A search of twice the effort from another seed, on 25 random pairs whose surface mostly stays intact, ended over 0.1 eV lower for 8 of 129 structures and as much higher for 1 (by at most 1.2 eV, or 11% of that one's binding against free atoms). It found 6 forms that the first hadn't, and missed 3. With a denser mesh (and a metal one layer thicker) or a wider sheet, the binding per atom of 12 clusters of four against free atoms moved by at most 0.09 eV (2%). Heaped less flat moved by at most 0.11 eV (10% of its mean size), but for one case whose new search missed the lowest heap, by 2.0 eV."], "members": [{"member": "2 atoms", "note": "Its own record lists doubts.", "r²SCAN+rVV10": 0.05, "RPBE": -0.05, "PBEsol": 0.06}, {"member": "3 atoms", "note": "Its own record lists doubts.", "r²SCAN+rVV10": 0.21, "RPBE": 0.09, "PBEsol": 0.23}, {"member": "4 atoms", "note": "Its own record lists doubts.", "r²SCAN+rVV10": 0.2, "RPBE": 0.06, "PBEsol": 0.19}, {"member": "5 atoms", "note": "Its own record lists doubts.", "r²SCAN+rVV10": 0.17, "RPBE": 0.03, "PBEsol": 0.15}, {"member": "6 atoms", "note": "Its own record lists doubts.", "r²SCAN+rVV10": 0.28, "RPBE": -0.11, "PBEsol": 0.51}], "agreement": {"margin": 0.05, "all methods": {"on_each_member's_sign": {"agree": 2, "disagree": 1, "too_close_to_tell": 2}, "on_each_pair's_order": {"agree": 3, "disagree": 4, "too_close_to_tell": 3}}, "RPBE against r²SCAN+rVV10": {"on_each_member's_sign": {"agree": 2, "disagree": 1, "too_close_to_tell": 2}, "on_each_pair's_order": {"agree": 3, "disagree": 4, "too_close_to_tell": 3}, "mean_difference": -0.178, "mean_absolute_difference_as_percent_of_the_mean_size": 97.8, "mean_absolute_difference_in_changes_between_members_as_percent_of_their_mean_size": 120.0}, "PBEsol against r²SCAN+rVV10": {"on_each_member's_sign": {"agree": 4, "disagree": 0, "too_close_to_tell": 1}, "on_each_pair's_order": {"agree": 7, "disagree": 0, "too_close_to_tell": 3}, "mean_difference": 0.046, "mean_absolute_difference_as_percent_of_the_mean_size": 31.9, "mean_absolute_difference_in_changes_between_members_as_percent_of_their_mean_size": 106.0}}}, {"quantity": "energy per atom over the bulk metal, in eV", "methods_and_checks": ["Slab DFT in our DFT code, on the lowest flat and heaped clusters that a search with learned potentials and DFT found. Each semilocal method relaxed those, and any hybrid's or VASP's values are single points. A positive binding is a gain. One that breaks or much stretches a bond of the slab counts as reacted, and is used only where no other was found, or where most clusters react. A cluster is heaped if an atom sits on top of others, or stands over 1.2 Å above one and clearly further from the slab, so an upright one counts. Any other is called flat, and can be tilted, puckered or even three-dimensional. Either may be a saddle. This method missed our own marks against measurements. In r²SCAN+rVV10, dimers' binding on metals had a median error of 47% (0.09 eV; always guessing the measured median gives 34%), too strong in 6 of 14, with the right sign in 10 of 11 changes over 0.1 eV. Lone atoms' binding, nearly all on metals, had a median error of 26% (0.53 eV; always guessing the measured median gives 15%), too strong in 21 of 26, with the right sign in 48 of 62 changes over 0.1 eV. Whether the flat cluster of six is the lower gave the observed wetting in 50 of 59 pairs, and wrongly said 'wets' in 9 and 'does not wet' in 0, while guessing that metals alone are wetted gets 50. No nitride, silica or passivated face was among these. The search can miss a form's lowest cluster, and the slab, its mesh or a sheet's cell can be too small. A search of twice the effort from another seed, on 25 random pairs whose surface mostly stays intact, ended over 0.1 eV lower for 8 of 129 structures and as much higher for 1 (by at most 1.2 eV, or 11% of that one's binding against free atoms). It found 6 forms that the first hadn't, and missed 3. With a denser mesh (and a metal one layer thicker) or a wider sheet, the binding per atom of 12 clusters of four against free atoms moved by at most 0.09 eV (2%). Heaped less flat moved by at most 0.11 eV (10% of its mean size), but for one case whose new search missed the lowest heap, by 2.0 eV."], "members": [{"member": "2 atoms", "note": "Its own record lists doubts.", "r²SCAN+rVV10": -0.61, "RPBE": -0.83, "PBEsol": -0.58}, {"member": "3 atoms", "note": "Its own record lists doubts.", "r²SCAN+rVV10": -0.68, "RPBE": -0.87, "PBEsol": -0.65}, {"member": "4 atoms", "note": "Its own record lists doubts.", "r²SCAN+rVV10": -0.7, "RPBE": -0.88, "PBEsol": -0.67}, {"member": "5 atoms", "note": "Its own record lists doubts.", "r²SCAN+rVV10": -0.72, "RPBE": -0.88, "PBEsol": -0.68}, {"member": "6 atoms", "note": "Its own record lists doubts.", "r²SCAN+rVV10": -0.74, "RPBE": -0.86, "PBEsol": -0.74}], "agreement": {"margin": 0.04, "all methods": {"on_each_member's_sign": {"agree": 5, "disagree": 0}, "on_each_pair's_order": {"agree": 2, "disagree": 0, "too_close_to_tell": 8}}, "RPBE against r²SCAN+rVV10": {"on_each_member's_sign": {"agree": 5, "disagree": 0}, "on_each_pair's_order": {"agree": 2, "disagree": 0, "too_close_to_tell": 8}, "mean_difference": -0.174, "mean_absolute_difference_as_percent_of_the_mean_size": 25.2, "mean_absolute_difference_in_changes_between_members_as_percent_of_their_mean_size": 76.7}, "PBEsol against r²SCAN+rVV10": {"on_each_member's_sign": {"agree": 5, "disagree": 0}, "on_each_pair's_order": {"agree": 5, "disagree": 0, "too_close_to_tell": 5}, "mean_difference": 0.026, "mean_absolute_difference_as_percent_of_the_mean_size": 3.8, "mean_absolute_difference_in_changes_between_members_as_percent_of_their_mean_size": 26.7}}}]}